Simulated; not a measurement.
{"series": "Thermal ALD from MoCp(CO)2(NO) and NH3", "what_changes": "the film or its face", "about": "These values are gathered from the members' own records, and the series may have further members that aren't given here. A pair of members is compared in the methods that have both. The methods disagree on it if two put it in opposite orders, each by more than any stated margin, and it's otherwise too close to tell if one is within that margin. Signs are counted likewise. A percentage is null where the mean size is within the margin. Agreement between methods doesn't show that they're right.", "quantities": [{"quantity": "the lowest temperature at which one dose of the precursor by itself leaves a C atom a nm² in broken ligands, in K", "methods_and_checks": ["Our own mean-field simulations of thermal ALD on one face of the film, every 25 °C from 50 to 650 °C, with rate constants from plane-wave DFT: rev-vdW-DF2's structures and vibrations, and each functional's single points. Doses are 10 Pa of the precursor for 2 s and 100 Pa of each co-reactant for 10 s. optB88-vdW is close kin to rev-vdW-DF2, and RPBE has no dispersion, which can give a molecule a false barrier to landing. The model has only the film's own surface and buries free carbon only where a quantity says so, so it can miss the decomposition that ends a real window. It assumes that by-products never return, so that an uphill cycle can run, that a dose of Si or B limits itself, and that just one layer of a compound film can react in a cycle, and mixes freely. It also assumes that H and a co-reactant's own species don't crowd the precursor's, though in DFT's layers they do. Many windows rest on that, so a note gives rev-vdW-DF2's value with shared crowding where it differs. Each cycle has its own list of steps, whose choice can change a carbon-bearing precursor's growth hundreds of times, and decide whether there is any. A full layer can jam, since a step's products need their whole size in it, which can give a false lack of growth. Growth can be very sensitive to those sizes: making one residue 7% smaller cut one cycle's a hundredfold, and giving fragments that differ only in H their own sizes, in place of one, moved some onsets by over 200 K, in several functionals alike. Growth counts as the film's where it's near its composition, the precursor doesn't go on depositing with its residues, and no one foreign solid stays favoured, with over one atom a nm² of its foreign elements on the face, through all the doses (in unlimited growth, the precursor's) of the last cycle, or of most of the last ones where they swing. One usually is after some dose, so a real film may be impure. Growth doesn't count as self-limited where a longer dose of the precursor, or of a co-reactant with Al or Zn, was found to raise the deposit steeply, to several layers. All four functionals put every checked deposition from a halide, a carbonyl or RuO4 too far uphill, by about half of its enthalpy's mean size, so a lack of growth, or etching, may be false even where they agree. This model missed our pass mark against published processes (70% of each outcome right, and temperatures within 50 K, better than guessing their median and 75% in order). So did an earlier version, whose cases guided its changes. It ran at its own doses, on flat faces, and is fitted to no case, but wasn't built blind to any. Growth counted, self-limited or not, at any temperature that the paper tried, unless one foreign solid stayed favoured. The figures are rev-vdW-DF2's. Its new cases are too few for a pass. Of 6 processes that grew the metal, it grew it in 3, but all of those are just old cases with one more dose. In 6 that grew an oxide or a nitride, it grew no metal, but nothing else either. For 7 precursors, its temperatures of decomposition were a mean 219 K from the published ones (42% of the absolute temperature; +162 K with its sign), or 120 K (23%; +40 K) if their carbon can become graphite, against 85 K for guessing their median. Many of the published ones are only upper bounds, and one is disputed. On the old cases, which are no test of the changes, it grew the metal in 19 of the 24 that did (RPBE in 4, and rev-vdW-DF2 in 2 if every adsorbate crowds every other), and wrongly in 3 of the 11 that didn't. It was off by 78 K (16%; +58 K) in 18 lowest reported temperatures of growth, against 47 K for guessing, and by 267 K (50%; +255 K) in 8 of decomposition, or 126 K (24%; +37 K) with graphite, against 86 K. Temperatures outside 50 to 650 °C count as those ends, and without graphite 9 of the 15 precursors didn't decompose below 650 °C. Most of the processes that grew the metal burn the ligands of Ru, Rh or Ir, and none confirms the model's growth from a chloride, or of a silicide or an aluminide. The model also missed our pass mark on published processes for Co, Cu, Ni, Pt, W and four nitrides, with no silicide or aluminide among them. They were listed beforehand, but the model was then changed after runs on closely related cycles, and a few weren't calculated. In rev-vdW-DF2 it grew the metal in 13 of 15 that did (7 if every adsorbate crowds every other, and 4 in RPBE), though two of those were only a Cu precursor's own decomposition. The count stayed at 13 until more of nitrogen's steps were added, which made it 14, but that came after these results had been seen, so the gain is no test. It grew the metal in just 2 of 12 more that had been set aside as poorer tests. It grew a conducting nitride in 2 of 10 that did, and only from 450 °C. Of 28 that gave an oxide, another nitride or nothing, it wrongly grew the conductor in 11 (4 with that crowding), and nothing in 14. With O₂ or O₃ as the only co-reactant, all 12 processes of Co, Cu, Ni and W really gave oxides, but it gave the metal in 7. It was off by a mean 122 K (23% of the absolute temperature; +89 K with its sign) in 11 lowest reported temperatures of growth, most of all on the nitrides, against 79 K for guessing their median. In 11 temperatures of decomposition, many only bounds and none on Cu or Ni, it was off by 264 K (51%; +264 K), or 135 K (26%; +84 K) with graphite, against 66 K. Those figures count as 650 °C the 2 that didn't grow below that, and the 7 that didn't decompose (1 with graphite)."], "members": [{"member": "Mo(110)", "note": "With shared crowding, 698 K. The precursor's carbon has no sink in the model's main runs, so any that stays shuts the face, and limits the growth by assumption. A lack of deposition by the precursor alone, or a window's upper end, is therefore no sign that it's stable. In the other limit, if its carbon can also become graphite with no barrier, which may be too easy, the precursor alone first goes on depositing at 575 °C in rev-vdW-DF2. Only bare C atoms and chains become graphite, so any other fragments can jam the face, and delay that by over 100 K.", "rev-vdW-DF2": 673.0, "r²SCAN+rVV10": 723.0, "optB88-vdW": 698.0, "RPBE": 648.0}, {"member": "Mo(111)", "note": "With shared crowding, 398 K. As the precursor lands, a ligand already lets go of much of its hold on the metal, so its binding includes that, and its first barriers aren't those of the whole molecule. Whether a search finds such a form is partly chance, and can make similar precursors' binding differ by over 2 eV. The precursor's carbon has no sink in the model's main runs, so any that stays shuts the face, and limits the growth by assumption. A lack of deposition by the precursor alone, or a window's upper end, is therefore no sign that it's stable. In the other limit, if its carbon can also become graphite with no barrier, which may be too easy, the precursor alone first goes on depositing at 300 °C in rev-vdW-DF2. Only bare C atoms and chains become graphite, so any other fragments can jam the face, and delay that by over 100 K. Near or below the simulated amounts of N*, DFT's layers rebuild the face or react, so their saturation is unsure, and a real face may go on reacting.", "rev-vdW-DF2": 373.0, "r²SCAN+rVV10": 398.0, "optB88-vdW": 398.0, "RPBE": 423.0}, {"member": "Mo(321)", "note": "Perhaps lower in rev-vdW-DF2, r²SCAN+rVV10 and optB88-vdW. In the model all sites are alike, and each fragment and top has the best place that was found, so on this face every site can act as the step's edge, and the terraces have no paths of their own. The precursor's carbon has no sink in the model's main runs, so any that stays shuts the face, and limits the growth by assumption. A lack of deposition by the precursor alone, or a window's upper end, is therefore no sign that it's stable. In the other limit, if its carbon can also become graphite with no barrier, which may be too easy, the precursor alone first goes on depositing at 525 °C in rev-vdW-DF2. Only bare C atoms and chains become graphite, so any other fragments can jam the face, and delay that by over 100 K. Near or below the simulated amounts of C* and N*, DFT's layers rebuild the face or react, so their saturation is unsure, and a real face may go on reacting.", "rev-vdW-DF2": 323.0, "r²SCAN+rVV10": 323.0, "optB88-vdW": 323.0, "RPBE": 373.0}], "agreement": {"margin": 25.0, "all methods but RPBE": {"on_each_member's_sign": {"agree": 3, "disagree": 0}, "on_each_pair's_order": {"agree": 3, "disagree": 0}}, "all methods": {"on_each_member's_sign": {"agree": 3, "disagree": 0}, "on_each_pair's_order": {"agree": 3, "disagree": 0}}, "r²SCAN+rVV10 against rev-vdW-DF2": {"on_each_member's_sign": {"agree": 3, "disagree": 0}, "on_each_pair's_order": {"agree": 3, "disagree": 0}, "mean_difference": 25.0, "mean_absolute_difference_as_percent_of_the_mean_size": 5.5, "mean_absolute_difference_in_changes_between_members_as_percent_of_their_mean_size": 14.3}, "optB88-vdW against rev-vdW-DF2": {"on_each_member's_sign": {"agree": 3, "disagree": 0}, "on_each_pair's_order": {"agree": 3, "disagree": 0}, "mean_difference": 16.7, "mean_absolute_difference_as_percent_of_the_mean_size": 3.7, "mean_absolute_difference_in_changes_between_members_as_percent_of_their_mean_size": 7.1}, "RPBE against rev-vdW-DF2": {"on_each_member's_sign": {"agree": 3, "disagree": 0}, "on_each_pair's_order": {"agree": 3, "disagree": 0}, "mean_difference": 25.0, "mean_absolute_difference_as_percent_of_the_mean_size": 9.1, "mean_absolute_difference_in_changes_between_members_as_percent_of_their_mean_size": 21.4}}}, {"quantity": "the lowest temperature at which the precursor by itself goes on depositing if its carbon can also become graphite with no barrier, in K", "methods_and_checks": ["Our own mean-field simulations of thermal ALD on one face of the film, every 25 °C from 50 to 650 °C, with rate constants from plane-wave DFT: rev-vdW-DF2's structures and vibrations, and each functional's single points. Doses are 10 Pa of the precursor for 2 s and 100 Pa of each co-reactant for 10 s. optB88-vdW is close kin to rev-vdW-DF2, and RPBE has no dispersion, which can give a molecule a false barrier to landing. The model has only the film's own surface and buries free carbon only where a quantity says so, so it can miss the decomposition that ends a real window. It assumes that by-products never return, so that an uphill cycle can run, that a dose of Si or B limits itself, and that just one layer of a compound film can react in a cycle, and mixes freely. It also assumes that H and a co-reactant's own species don't crowd the precursor's, though in DFT's layers they do. Many windows rest on that, so a note gives rev-vdW-DF2's value with shared crowding where it differs. Each cycle has its own list of steps, whose choice can change a carbon-bearing precursor's growth hundreds of times, and decide whether there is any. A full layer can jam, since a step's products need their whole size in it, which can give a false lack of growth. Growth can be very sensitive to those sizes: making one residue 7% smaller cut one cycle's a hundredfold, and giving fragments that differ only in H their own sizes, in place of one, moved some onsets by over 200 K, in several functionals alike. Growth counts as the film's where it's near its composition, the precursor doesn't go on depositing with its residues, and no one foreign solid stays favoured, with over one atom a nm² of its foreign elements on the face, through all the doses (in unlimited growth, the precursor's) of the last cycle, or of most of the last ones where they swing. One usually is after some dose, so a real film may be impure. Growth doesn't count as self-limited where a longer dose of the precursor, or of a co-reactant with Al or Zn, was found to raise the deposit steeply, to several layers. All four functionals put every checked deposition from a halide, a carbonyl or RuO4 too far uphill, by about half of its enthalpy's mean size, so a lack of growth, or etching, may be false even where they agree. This model missed our pass mark against published processes (70% of each outcome right, and temperatures within 50 K, better than guessing their median and 75% in order). So did an earlier version, whose cases guided its changes. It ran at its own doses, on flat faces, and is fitted to no case, but wasn't built blind to any. Growth counted, self-limited or not, at any temperature that the paper tried, unless one foreign solid stayed favoured. The figures are rev-vdW-DF2's. Its new cases are too few for a pass. Of 6 processes that grew the metal, it grew it in 3, but all of those are just old cases with one more dose. In 6 that grew an oxide or a nitride, it grew no metal, but nothing else either. For 7 precursors, its temperatures of decomposition were a mean 219 K from the published ones (42% of the absolute temperature; +162 K with its sign), or 120 K (23%; +40 K) if their carbon can become graphite, against 85 K for guessing their median. Many of the published ones are only upper bounds, and one is disputed. On the old cases, which are no test of the changes, it grew the metal in 19 of the 24 that did (RPBE in 4, and rev-vdW-DF2 in 2 if every adsorbate crowds every other), and wrongly in 3 of the 11 that didn't. It was off by 78 K (16%; +58 K) in 18 lowest reported temperatures of growth, against 47 K for guessing, and by 267 K (50%; +255 K) in 8 of decomposition, or 126 K (24%; +37 K) with graphite, against 86 K. Temperatures outside 50 to 650 °C count as those ends, and without graphite 9 of the 15 precursors didn't decompose below 650 °C. Most of the processes that grew the metal burn the ligands of Ru, Rh or Ir, and none confirms the model's growth from a chloride, or of a silicide or an aluminide. The model also missed our pass mark on published processes for Co, Cu, Ni, Pt, W and four nitrides, with no silicide or aluminide among them. They were listed beforehand, but the model was then changed after runs on closely related cycles, and a few weren't calculated. In rev-vdW-DF2 it grew the metal in 13 of 15 that did (7 if every adsorbate crowds every other, and 4 in RPBE), though two of those were only a Cu precursor's own decomposition. The count stayed at 13 until more of nitrogen's steps were added, which made it 14, but that came after these results had been seen, so the gain is no test. It grew the metal in just 2 of 12 more that had been set aside as poorer tests. It grew a conducting nitride in 2 of 10 that did, and only from 450 °C. Of 28 that gave an oxide, another nitride or nothing, it wrongly grew the conductor in 11 (4 with that crowding), and nothing in 14. With O₂ or O₃ as the only co-reactant, all 12 processes of Co, Cu, Ni and W really gave oxides, but it gave the metal in 7. It was off by a mean 122 K (23% of the absolute temperature; +89 K with its sign) in 11 lowest reported temperatures of growth, most of all on the nitrides, against 79 K for guessing their median. In 11 temperatures of decomposition, many only bounds and none on Cu or Ni, it was off by 264 K (51%; +264 K), or 135 K (26%; +84 K) with graphite, against 66 K. Those figures count as 650 °C the 2 that didn't grow below that, and the 7 that didn't decompose (1 with graphite)."], "members": [{"member": "Mo(110)", "note": "The precursor's carbon has no sink in the model's main runs, so any that stays shuts the face, and limits the growth by assumption. A lack of deposition by the precursor alone, or a window's upper end, is therefore no sign that it's stable. In the other limit, if its carbon can also become graphite with no barrier, which may be too easy, the precursor alone first goes on depositing at 575 °C in rev-vdW-DF2. Only bare C atoms and chains become graphite, so any other fragments can jam the face, and delay that by over 100 K.", "rev-vdW-DF2": 848.0, "r²SCAN+rVV10": 923.0, "optB88-vdW": 823.0, "RPBE": 873.0}, {"member": "Mo(111)", "note": "With shared crowding, 598 K. As the precursor lands, a ligand already lets go of much of its hold on the metal, so its binding includes that, and its first barriers aren't those of the whole molecule. Whether a search finds such a form is partly chance, and can make similar precursors' binding differ by over 2 eV. The precursor's carbon has no sink in the model's main runs, so any that stays shuts the face, and limits the growth by assumption. A lack of deposition by the precursor alone, or a window's upper end, is therefore no sign that it's stable. In the other limit, if its carbon can also become graphite with no barrier, which may be too easy, the precursor alone first goes on depositing at 300 °C in rev-vdW-DF2. Only bare C atoms and chains become graphite, so any other fragments can jam the face, and delay that by over 100 K. Near or below the simulated amounts of N*, DFT's layers rebuild the face or react, so their saturation is unsure, and a real face may go on reacting.", "rev-vdW-DF2": 573.0, "r²SCAN+rVV10": 598.0, "optB88-vdW": 498.0, "RPBE": 673.0}, {"member": "Mo(321)", "note": "In the model all sites are alike, and each fragment and top has the best place that was found, so on this face every site can act as the step's edge, and the terraces have no paths of their own. The precursor's carbon has no sink in the model's main runs, so any that stays shuts the face, and limits the growth by assumption. A lack of deposition by the precursor alone, or a window's upper end, is therefore no sign that it's stable. In the other limit, if its carbon can also become graphite with no barrier, which may be too easy, the precursor alone first goes on depositing at 525 °C in rev-vdW-DF2. Only bare C atoms and chains become graphite, so any other fragments can jam the face, and delay that by over 100 K. Near or below the simulated amounts of C* and N*, DFT's layers rebuild the face or react, so their saturation is unsure, and a real face may go on reacting.", "rev-vdW-DF2": 798.0, "r²SCAN+rVV10": 873.0, "optB88-vdW": 798.0, "RPBE": 673.0}], "agreement": {"margin": 25.0, "all methods but RPBE": {"on_each_member's_sign": {"agree": 3, "disagree": 0}, "on_each_pair's_order": {"agree": 2, "disagree": 0, "too_close_to_tell": 1}}, "all methods": {"on_each_member's_sign": {"agree": 3, "disagree": 0}, "on_each_pair's_order": {"agree": 1, "disagree": 0, "too_close_to_tell": 2}}, "r²SCAN+rVV10 against rev-vdW-DF2": {"on_each_member's_sign": {"agree": 3, "disagree": 0}, "on_each_pair's_order": {"agree": 3, "disagree": 0}, "mean_difference": 58.3, "mean_absolute_difference_as_percent_of_the_mean_size": 7.9, "mean_absolute_difference_in_changes_between_members_as_percent_of_their_mean_size": 18.2}, "optB88-vdW against rev-vdW-DF2": {"on_each_member's_sign": {"agree": 3, "disagree": 0}, "on_each_pair's_order": {"agree": 2, "disagree": 0, "too_close_to_tell": 1}, "mean_difference": -33.3, "mean_absolute_difference_as_percent_of_the_mean_size": 4.5, "mean_absolute_difference_in_changes_between_members_as_percent_of_their_mean_size": 27.3}, "RPBE against rev-vdW-DF2": {"on_each_member's_sign": {"agree": 3, "disagree": 0}, "on_each_pair's_order": {"agree": 2, "disagree": 0, "too_close_to_tell": 1}, "mean_difference": 0.0, "mean_absolute_difference_as_percent_of_the_mean_size": 11.3, "mean_absolute_difference_in_changes_between_members_as_percent_of_their_mean_size": 81.8}}}, {"quantity": "the width of the film's window of self-limited growth up to 400 °C, in K (25 for each temperature in it)", "methods_and_checks": ["Our own mean-field simulations of thermal ALD on one face of the film, every 25 °C from 50 to 650 °C, with rate constants from plane-wave DFT: rev-vdW-DF2's structures and vibrations, and each functional's single points. Doses are 10 Pa of the precursor for 2 s and 100 Pa of each co-reactant for 10 s. optB88-vdW is close kin to rev-vdW-DF2, and RPBE has no dispersion, which can give a molecule a false barrier to landing. The model has only the film's own surface and buries free carbon only where a quantity says so, so it can miss the decomposition that ends a real window. It assumes that by-products never return, so that an uphill cycle can run, that a dose of Si or B limits itself, and that just one layer of a compound film can react in a cycle, and mixes freely. It also assumes that H and a co-reactant's own species don't crowd the precursor's, though in DFT's layers they do. Many windows rest on that, so a note gives rev-vdW-DF2's value with shared crowding where it differs. Each cycle has its own list of steps, whose choice can change a carbon-bearing precursor's growth hundreds of times, and decide whether there is any. A full layer can jam, since a step's products need their whole size in it, which can give a false lack of growth. Growth can be very sensitive to those sizes: making one residue 7% smaller cut one cycle's a hundredfold, and giving fragments that differ only in H their own sizes, in place of one, moved some onsets by over 200 K, in several functionals alike. Growth counts as the film's where it's near its composition, the precursor doesn't go on depositing with its residues, and no one foreign solid stays favoured, with over one atom a nm² of its foreign elements on the face, through all the doses (in unlimited growth, the precursor's) of the last cycle, or of most of the last ones where they swing. One usually is after some dose, so a real film may be impure. Growth doesn't count as self-limited where a longer dose of the precursor, or of a co-reactant with Al or Zn, was found to raise the deposit steeply, to several layers. All four functionals put every checked deposition from a halide, a carbonyl or RuO4 too far uphill, by about half of its enthalpy's mean size, so a lack of growth, or etching, may be false even where they agree. This model missed our pass mark against published processes (70% of each outcome right, and temperatures within 50 K, better than guessing their median and 75% in order). So did an earlier version, whose cases guided its changes. It ran at its own doses, on flat faces, and is fitted to no case, but wasn't built blind to any. Growth counted, self-limited or not, at any temperature that the paper tried, unless one foreign solid stayed favoured. The figures are rev-vdW-DF2's. Its new cases are too few for a pass. Of 6 processes that grew the metal, it grew it in 3, but all of those are just old cases with one more dose. In 6 that grew an oxide or a nitride, it grew no metal, but nothing else either. For 7 precursors, its temperatures of decomposition were a mean 219 K from the published ones (42% of the absolute temperature; +162 K with its sign), or 120 K (23%; +40 K) if their carbon can become graphite, against 85 K for guessing their median. Many of the published ones are only upper bounds, and one is disputed. On the old cases, which are no test of the changes, it grew the metal in 19 of the 24 that did (RPBE in 4, and rev-vdW-DF2 in 2 if every adsorbate crowds every other), and wrongly in 3 of the 11 that didn't. It was off by 78 K (16%; +58 K) in 18 lowest reported temperatures of growth, against 47 K for guessing, and by 267 K (50%; +255 K) in 8 of decomposition, or 126 K (24%; +37 K) with graphite, against 86 K. Temperatures outside 50 to 650 °C count as those ends, and without graphite 9 of the 15 precursors didn't decompose below 650 °C. Most of the processes that grew the metal burn the ligands of Ru, Rh or Ir, and none confirms the model's growth from a chloride, or of a silicide or an aluminide. The model also missed our pass mark on published processes for Co, Cu, Ni, Pt, W and four nitrides, with no silicide or aluminide among them. They were listed beforehand, but the model was then changed after runs on closely related cycles, and a few weren't calculated. In rev-vdW-DF2 it grew the metal in 13 of 15 that did (7 if every adsorbate crowds every other, and 4 in RPBE), though two of those were only a Cu precursor's own decomposition. The count stayed at 13 until more of nitrogen's steps were added, which made it 14, but that came after these results had been seen, so the gain is no test. It grew the metal in just 2 of 12 more that had been set aside as poorer tests. It grew a conducting nitride in 2 of 10 that did, and only from 450 °C. Of 28 that gave an oxide, another nitride or nothing, it wrongly grew the conductor in 11 (4 with that crowding), and nothing in 14. With O₂ or O₃ as the only co-reactant, all 12 processes of Co, Cu, Ni and W really gave oxides, but it gave the metal in 7. It was off by a mean 122 K (23% of the absolute temperature; +89 K with its sign) in 11 lowest reported temperatures of growth, most of all on the nitrides, against 79 K for guessing their median. In 11 temperatures of decomposition, many only bounds and none on Cu or Ni, it was off by 264 K (51%; +264 K), or 135 K (26%; +84 K) with graphite, against 66 K. Those figures count as 650 °C the 2 that didn't grow below that, and the 7 that didn't decompose (1 with graphite)."], "members": [{"member": "Mo(110)", "note": "The precursor's carbon has no sink in the model's main runs, so any that stays shuts the face, and limits the growth by assumption. A lack of deposition by the precursor alone, or a window's upper end, is therefore no sign that it's stable. In the other limit, if its carbon can also become graphite with no barrier, which may be too easy, the precursor alone first goes on depositing at 575 °C in rev-vdW-DF2. Only bare C atoms and chains become graphite, so any other fragments can jam the face, and delay that by over 100 K.", "rev-vdW-DF2": 0.0, "r²SCAN+rVV10": 0.0, "optB88-vdW": 0.0, "RPBE": 0.0}, {"member": "Mo(111)", "note": "As the precursor lands, a ligand already lets go of much of its hold on the metal, so its binding includes that, and its first barriers aren't those of the whole molecule. Whether a search finds such a form is partly chance, and can make similar precursors' binding differ by over 2 eV. The precursor's carbon has no sink in the model's main runs, so any that stays shuts the face, and limits the growth by assumption. A lack of deposition by the precursor alone, or a window's upper end, is therefore no sign that it's stable. In the other limit, if its carbon can also become graphite with no barrier, which may be too easy, the precursor alone first goes on depositing at 300 °C in rev-vdW-DF2. Only bare C atoms and chains become graphite, so any other fragments can jam the face, and delay that by over 100 K. Near or below the simulated amounts of N*, DFT's layers rebuild the face or react, so their saturation is unsure, and a real face may go on reacting.", "rev-vdW-DF2": 0.0, "r²SCAN+rVV10": 0.0, "optB88-vdW": 0.0, "RPBE": 0.0}, {"member": "Mo(321)", "note": "In the model all sites are alike, and each fragment and top has the best place that was found, so on this face every site can act as the step's edge, and the terraces have no paths of their own. The precursor's carbon has no sink in the model's main runs, so any that stays shuts the face, and limits the growth by assumption. A lack of deposition by the precursor alone, or a window's upper end, is therefore no sign that it's stable. In the other limit, if its carbon can also become graphite with no barrier, which may be too easy, the precursor alone first goes on depositing at 525 °C in rev-vdW-DF2. Only bare C atoms and chains become graphite, so any other fragments can jam the face, and delay that by over 100 K. Near or below the simulated amounts of C* and N*, DFT's layers rebuild the face or react, so their saturation is unsure, and a real face may go on reacting.", "rev-vdW-DF2": 0.0, "r²SCAN+rVV10": 0.0, "optB88-vdW": 0.0, "RPBE": 0.0}], "agreement": {"margin": 25.0, "all methods but RPBE": {"on_each_member's_sign": {"agree": 0, "disagree": 0, "too_close_to_tell": 3}, "on_each_pair's_order": {"agree": 0, "disagree": 0, "too_close_to_tell": 3}}, "all methods": {"on_each_member's_sign": {"agree": 0, "disagree": 0, "too_close_to_tell": 3}, "on_each_pair's_order": {"agree": 0, "disagree": 0, "too_close_to_tell": 3}}, "r²SCAN+rVV10 against rev-vdW-DF2": {"on_each_member's_sign": {"agree": 0, "disagree": 0, "too_close_to_tell": 3}, "on_each_pair's_order": {"agree": 0, "disagree": 0, "too_close_to_tell": 3}, "mean_difference": 0.0, "mean_absolute_difference_as_percent_of_the_mean_size": null, "mean_absolute_difference_in_changes_between_members_as_percent_of_their_mean_size": null}, "optB88-vdW against rev-vdW-DF2": {"on_each_member's_sign": {"agree": 0, "disagree": 0, "too_close_to_tell": 3}, "on_each_pair's_order": {"agree": 0, "disagree": 0, "too_close_to_tell": 3}, "mean_difference": 0.0, "mean_absolute_difference_as_percent_of_the_mean_size": null, "mean_absolute_difference_in_changes_between_members_as_percent_of_their_mean_size": null}, "RPBE against rev-vdW-DF2": {"on_each_member's_sign": {"agree": 0, "disagree": 0, "too_close_to_tell": 3}, "on_each_pair's_order": {"agree": 0, "disagree": 0, "too_close_to_tell": 3}, "mean_difference": 0.0, "mean_absolute_difference_as_percent_of_the_mean_size": null, "mean_absolute_difference_in_changes_between_members_as_percent_of_their_mean_size": null}}}]}